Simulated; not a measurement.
{"material": "amorphous Si₇₉Mg₂₁ oxide", "family": "silicate, aluminate and oxynitride glasses", "design": {"Al": 0, "Mg": 21, "Sr": 0, "La": 0, "Y": 0, "Sc": 0, "Ta": 0, "Ti": 0, "nitrogen": 0}, "nominal_atomic_percent": {"Si": 28.32, "Mg": 7.53, "O": 64.16}, "method": "One small cell of this glass, which a learned potential quenched from the melt. r²SCAN in the DFT code relaxed the atoms without spin, in a cell whose volume the potential had set, and HSE06 was run on the result. A gap lies between a cell's highest filled and lowest empty levels at Γ, so tail and defect states count. The formation energy is from the elements' crystals and O₂ and N₂ molecules, with no correction. The quench is many orders of magnitude faster than any real melt's, and the glass has no hydrogen or pores, so a deposited film may be denser or lighter. This composition may crystallise or unmix when it is really melted.", "check_against_measurements": "None of these values has been checked against measurements.", "atoms_in_the_cell": {"Mg": 6, "O": 52, "Si": 23}, "shows_crystalline_order": false, "formation_energy_ev_per_atom": -2.893, "r2scan_gap_ev": 4.458, "hse06_gap_ev": 5.566, "relaxation": {"converged": true, "steps": 6, "energy_change_ev": -0.104, "largest_force_left_ev_per_angstrom": 0.043}, "structure_from_the_learned_potential": {"cubic_cell_side_angstrom": 10.51, "positions_angstrom": {"Mg": [[5.157, 5.304, 8.58], [9.215, 6.992, 5.846], [7.466, 4.529, 3.479], [7.344, 1.329, 1.111], [4.824, 2.961, 1.22], [10.033, 6.238, 9.392]], "O": [[8.578, 7.833, 9.68], [0.289, 5.332, 0.445], [5.973, 5.467, 6.842], [2.201, 8.082, 1.637], [8.117, 5.404, 10.414], [2.614, 2.138, 1.032], [9.454, 3.291, 6.22], [1.3, 4.463, 6.607], [9.382, 0.643, 5.93], [2.964, 1.66, 9.032], [7.55, 10.294, 10.48], [0.768, 6.248, 2.966], [5.951, 6.625, 9.684], [9.606, 5.804, 7.296], [10.221, 9.883, 3.72], [6.209, 9.541, 3.371], [6.898, 3.633, 1.641], [0.505, 1.509, 9.84], [4.019, 3.759, 2.752], [9.112, 4.661, 2.26], [7.122, 2.001, 6.071], [2.311, 1.95, 3.847], [3.705, 3.53, 7.361], [0.972, 3.688, 2.492], [5.933, 7.623, 5.225], [0.978, 7.172, 8.696], [6.101, 10.107, 6.012], [8.22, 8.842, 5.157], [2.288, 10.171, 0.073], [8.573, 1.085, 2.535], [9.671, 9.442, 1.244], [5.256, 1.46, 7.811], [2.263, 10.403, 5.483], [3.768, 10.362, 3.348], [5.684, 5.219, 4.137], [4.481, 1.493, 5.303], [4.898, 3.444, 9.677], [3.319, 7.959, 9.622], [10.35, 3.792, 8.678], [0.653, 1.053, 2.034], [2.063, 8.003, 4.373], [8.837, 2.839, 0.11], [3.494, 6.321, 3.014], [0.143, 8.746, 5.942], [7.913, 5.869, 4.915], [7.433, 7.8, 1.221], [4.526, 9.182, 1.186], [3.352, 4.971, 5.201], [2.594, 8.338, 6.999], [8.831, 1.736, 8.228], [3.237, 5.961, 7.804], [5.491, 1.104, 1.722]], "Si": [[2.127, 7.181, 2.977], [4.238, 2.513, 8.526], [9.842, 0.163, 2.341], [10.286, 4.368, 7.138], [1.818, 8.857, 5.702], [7.329, 6.877, 10.354], [1.673, 2.259, 2.404], [3.219, 0.807, 4.522], [0.252, 5.04, 1.981], [2.056, 1.209, 10.271], [3.094, 8.816, 0.486], [4.08, 4.985, 3.731], [5.053, 10.193, 2.36], [5.725, 1.155, 6.295], [9.797, 2.42, 9.34], [9.597, 9.772, 5.171], [2.469, 7.385, 8.339], [8.251, 4.142, 0.92], [8.659, 1.924, 6.612], [8.325, 9.002, 0.423], [6.365, 6.05, 5.438], [6.569, 9.053, 4.879], [2.881, 4.747, 6.71]]}}, "structure_relaxed_by_dft": {"cubic_cell_side_angstrom": 10.51, "positions_angstrom": {"Mg": [[5.152, 5.314, 8.566], [9.174, 7.03, 5.944], [7.473, 4.665, 3.409], [7.362, 1.302, 1.129], [4.8, 2.954, 1.214], [10.054, 6.289, 9.416]], "O": [[8.581, 7.826, 9.66], [0.354, 5.391, 0.432], [5.989, 5.461, 6.839], [2.202, 8.048, 1.62], [8.159, 5.397, 10.371], [2.615, 2.109, 1.046], [9.441, 3.296, 6.24], [1.26, 4.54, 6.602], [9.348, 0.656, 5.909], [2.966, 1.621, 9.05], [7.587, 10.288, 10.497], [0.786, 6.231, 2.965], [5.956, 6.595, 9.693], [9.543, 5.785, 7.349], [10.251, 9.873, 3.736], [6.212, 9.555, 3.362], [6.914, 3.671, 1.628], [0.501, 1.478, 9.856], [4.054, 3.764, 2.767], [9.13, 4.687, 2.221], [7.107, 2.026, 6.111], [2.288, 1.945, 3.852], [3.64, 3.508, 7.371], [0.976, 3.681, 2.446], [5.944, 7.638, 5.244], [0.964, 7.211, 8.651], [6.114, 10.131, 5.995], [8.229, 8.844, 5.152], [2.276, 10.137, 0.082], [8.559, 1.012, 2.56], [9.687, 9.393, 1.261], [5.23, 1.466, 7.802], [2.283, 10.41, 5.489], [3.766, 10.371, 3.336], [5.69, 5.246, 4.138], [4.483, 1.508, 5.287], [4.878, 3.435, 9.664], [3.316, 7.95, 9.618], [10.378, 3.753, 8.674], [0.63, 1.037, 2.028], [2.047, 8.015, 4.362], [8.837, 2.815, 0.115], [3.494, 6.314, 3.03], [0.136, 8.771, 5.974], [7.92, 5.907, 4.93], [7.44, 7.781, 1.193], [4.533, 9.179, 1.181], [3.358, 4.954, 5.213], [2.618, 8.329, 6.981], [8.836, 1.71, 8.233], [3.234, 5.959, 7.816], [5.5, 1.103, 1.712]], "Si": [[2.132, 7.174, 2.976], [4.203, 2.505, 8.526], [9.838, 0.119, 2.344], [10.264, 4.375, 7.165], [1.82, 8.869, 5.703], [7.339, 6.862, 10.337], [1.65, 2.235, 2.399], [3.222, 0.812, 4.513], [0.275, 5.054, 1.95], [2.05, 1.178, 10.291], [3.105, 8.797, 0.488], [4.086, 4.982, 3.749], [5.05, 10.198, 2.347], [5.715, 1.164, 6.295], [9.801, 2.401, 9.346], [9.597, 9.779, 5.171], [2.465, 7.393, 8.33], [8.266, 4.148, 0.888], [8.649, 1.928, 6.626], [8.347, 8.986, 0.415], [6.365, 6.063, 5.447], [6.568, 9.064, 4.866], [2.855, 4.756, 6.719]]}}, "run_times": ["a learned potential's quench at 7 K/ps in LAMMPS, 4 melts to a run, 4 runs (399 atoms): 4,637 to 5,156 s each on 4 vCPUs (AMD EPYC).", "a learned potential's quench of 6 small cells in LAMMPS (81 atoms): 271 s on 4 vCPUs (AMD EPYC).", "r²SCAN relaxation, 6 runs (78 to 81 atoms): 20 to 71 s each on 16 vCPUs (AMD EPYC, Intel Xeon).", "r²SCAN single point, 6 runs (78 to 81 atoms): 6 to 17 s each on 16 vCPUs (AMD EPYC, Intel Xeon).", "HSE06 single point, 6 runs (78 to 81 atoms): 14 to 53 s each on 16 vCPUs (AMD EPYC, Intel Xeon)."]}